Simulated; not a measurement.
{"title": "Ordered monolayers of R–PO(OH)₂ (R = dodecyl) on bare wurtzite ZnO(10-10)", "method": "Plane-wave PAW DFT in VASP 6.6.1, at 0 K with no vibrations. rev-vdW-DF2 relaxed the structures, and r²SCAN+rVV10, optB88-vdW and BEEF-vdW are single points on those. The three vdW-DFs use VASP's recommended PAW datasets at 500 eV, and r²SCAN+rVV10 harder ones at 600 eV. The single points have real-space projectors, a dipole correction and on a metal a finer mesh of k-points than the relaxations. Smearing is Gaussian, of 0.15 eV on a metal and otherwise 0.03, and energies are extrapolated to none. At each density, rigid molecules with extended chains were packed from random starts, the learned potential PET-MAD-S with D3 relaxed and varied the best of those, and DFT relaxed the lowest few. The free molecule is the lowest of up to four conformers, with its chain extended. A second search on the potential began from the lowest arrangements of the heads and their protons that it had found with ethyl tails. Where a layer seemed to lie too high it had a further start, which was built from a like layer with another tail or on a like face, or came from a longer search on the potential.", "known_errors": "This kind of calculation missed our marks against measured monolayers, each of which was compared at its measured density, or else at the one with the lowest energy per molecule. For 33 layers the change of work function was off by 0.5 to 0.6 eV (69 to 87%, by the functional), mostly too negative, which is about as poor as guessing one value. Only 8 of those were measured from a clean face, and there rev-vdW-DF2 was off by 0.4 eV (56%). The tilts of 22 were off by 23° (109%), mostly too large. The thicknesses of 13 were off by 18%, and the densities of 18 by 19%, both mostly too small. The energies are unchecked. A second, harder search of 55 random layers found a packing over 0.1 eV lower for 3 of them, by up to 0.3 eV (16%). It moved their changes of work function, which depend strongly on the packing, by about 0.14 eV (12%) on average, and by up to 1.6 eV. Finer k-points moved 16 layers' energies by at most 0.02 eV (0.3% on average). The layer is a perfect crystal with at most three molecules in its cell, on a flat face. So small a cell can space the heads unevenly, which overstates a layer's crowding. A real layer has disordered chains, domains and pinholes, and may rebuild the face, as thiolates do on Cu, Ag and Au by binding adatoms. The search started from the stated form of the head, with acidic protons free to move, so another form may be lower. No barrier to forming the layer, or to its falling apart, was calculated. The energies leave out the entropy that a gas loses on binding, and any solvent, so they don't by themselves say which density forms. ", "face": {"name": "bare wurtzite ZnO(10-10)", "made": "The slab was cut from the bulk crystal, with 4 bilayers, of which the lowest 2 are held. Its back is bare and relaxed. It keeps the lattice constants of r²SCAN+rVV10, and was relaxed again in each layer's own cell."}, "molecule": {"formula": "C₁₂H₂₇O₃P", "smiles": "OP(=O)(O)CCCCCCCCCCCC", "R": "dodecyl"}, "equation": "R–PO(OH)₂ → RPO₃H* + H*", "notation": "* marks what is on the face, and a negative energy is downhill from the clean face and the gas. The H* is on one of the face's anions. A tilt is from the face's normal, and the thickness runs from the clean face's highest atom to each molecule's highest, both other than H, and is averaged over the cell's molecules. The change of work function is that of the vacuum level over the face, against that under the slab. It leaves out band bending.", "layers": [{"molecules_per_nm²": 3.98, "area_per_molecule_Å²": 25.1, "molecules_in_the_cell": 2, "k_points": "2×3", "energy_of_the_equation_per_molecule_eV": {"rev-vdW-DF2": -3.79, "r²SCAN+rVV10": -4.03, "optB88-vdW": -4.34, "BEEF-vdW": -3.27}, "energy_per_area_in_rev-vdW-DF2_eV_per_nm²": -15.1, "change_of_work_function_eV": {"rev-vdW-DF2": -0.11, "r²SCAN+rVV10": 0.0, "optB88-vdW": -0.1, "BEEF-vdW": 0.03}, "tilt_of_each_tail_degrees": [40, 48], "thickness_Å": 14.0, "gauche_bonds_within_the_cell's_tails": 0, "each_molecule's_bonds_to_the_face_Å": ["O–Zn 1.91, O–Zn 1.98", "O–Zn 1.93"], "packings_relaxed_with_the_potential": 476, "DFT's_other_packings_above_it_eV_per_molecule": [0.05, 0.1], "doubts": ["Some of these results are doubtful; see the notes after them."], "notes_on_the_results": {"doubts": ["A proton has passed between the cell's heads, which hold 0 and 2 acidic H, so the equation gives only their average form."]}}, {"molecules_per_nm²": 2.98, "area_per_molecule_Å²": 33.5, "molecules_in_the_cell": 1, "k_points": "3×3", "energy_of_the_equation_per_molecule_eV": {"rev-vdW-DF2": -4.08, "r²SCAN+rVV10": -4.34, "optB88-vdW": -4.58, "BEEF-vdW": -3.72}, "energy_per_area_in_rev-vdW-DF2_eV_per_nm²": -12.2, "change_of_work_function_eV": {"rev-vdW-DF2": -0.62, "r²SCAN+rVV10": -0.53, "optB88-vdW": -0.61, "BEEF-vdW": -0.5}, "tilt_of_each_tail_degrees": [55], "thickness_Å": 11.9, "gauche_bonds_within_the_cell's_tails": 0, "each_molecule's_bonds_to_the_face_Å": ["O–Zn 1.95, O–Zn 1.98"], "packings_relaxed_with_the_potential": 240, "DFT's_other_packings_above_it_eV_per_molecule": [0.11, 0.13, 0.15]}, {"molecules_per_nm²": 2.39, "area_per_molecule_Å²": 41.9, "molecules_in_the_cell": 2, "k_points": "1×3", "energy_of_the_equation_per_molecule_eV": {"rev-vdW-DF2": -4.07, "r²SCAN+rVV10": -4.36, "optB88-vdW": -4.6, "BEEF-vdW": -3.67}, "energy_per_area_in_rev-vdW-DF2_eV_per_nm²": -9.7, "change_of_work_function_eV": {"rev-vdW-DF2": -0.47, "r²SCAN+rVV10": -0.39, "optB88-vdW": -0.46, "BEEF-vdW": -0.37}, "tilt_of_each_tail_degrees": [68, 62], "thickness_Å": 9.3, "gauche_bonds_within_the_cell's_tails": 1, "each_molecule's_bonds_to_the_face_Å": ["O–Zn 1.91, O–Zn 1.99", "O–Zn 1.93, O–Zn 1.98"], "packings_relaxed_with_the_potential": 479, "DFT's_other_packings_above_it_eV_per_molecule": [0.02, 0.02, 0.13]}], "between_the_densities": {"molecules_per_nm²_with_the_lowest_energy_per_molecule": {"rev-vdW-DF2": 2.98, "r²SCAN+rVV10": 2.39, "optB88-vdW": 2.39, "BEEF-vdW": 2.98}, "one_density_is_within_0.05_eV_of_the_lowest_in_every_method": true, "energy_of_each_added_molecule_eV": {"from 2.39 to 2.98 per nm²": {"rev-vdW-DF2": -4.1, "r²SCAN+rVV10": -4.2, "optB88-vdW": -4.5, "BEEF-vdW": -3.9}, "from 2.98 to 3.98 per nm²": {"rev-vdW-DF2": -2.9, "r²SCAN+rVV10": -3.1, "optB88-vdW": -3.6, "BEEF-vdW": -1.9}}, "note": "An added molecule's energy is a small difference between two layers, which magnifies their errors several times."}, "structure_of_one_layer": {"molecules_per_nm²": 3.98, "cell_Å": [[-6.451, 5.196, 0.0], [-3.226, -5.196, 0.0], [0.0, 0.0, 48.0]], "atoms_Å": ["Zn -8.07 0.16 1.34 held", "O -4.84 1.97 1.00 held", "Zn -3.23 2.58 1.82 held", "O -6.46 -0.66 1.96 held", "Zn -6.45 5.18 3.88 held", "O -6.45 1.94 3.77 held", "Zn -4.84 2.56 4.68 held", "O -8.06 -0.67 4.76 held", "Zn -8.06 -0.01 6.64", "O -4.84 1.93 6.58", "Zn -6.45 2.58 7.53", "O -6.45 4.57 7.59", "Zn -6.37 0.02 9.37", "O -6.40 1.97 9.39", "Zn -4.81 2.57 10.48", "O -8.01 -0.61 10.31", "Zn -4.84 0.16 1.34 held", "O -4.84 -3.22 1.00 held", "Zn -3.23 -2.62 1.82 held", "O -3.23 -0.66 1.96 held", "Zn -6.45 -0.02 3.88 held", "O -3.22 1.94 3.77 held", "Zn -4.84 -2.64 4.68 held", "O -4.84 -0.67 4.76 held", "Zn -4.81 -0.05 6.65", "O -4.83 -3.25 6.61", "Zn -3.24 2.51 7.59", "O -6.44 -0.69 7.56", "Zn -3.18 -0.06 9.58", "O -3.26 1.93 9.49", "Zn -4.86 -2.73 10.55", "O -4.87 -0.70 10.49", "Zn -1.62 0.16 1.34 held", "O -8.07 1.97 1.00 held", "Zn -6.45 2.58 1.82 held", "O -6.46 4.54 1.96 held", "Zn -3.23 -0.02 3.88 held", "O -3.22 -3.26 3.77 held", "Zn -8.06 2.56 4.68 held", "O -1.61 -0.67 4.76 held", "Zn -1.64 -0.04 6.66", "O -8.09 1.97 6.60", "Zn -3.24 -2.66 7.64", "O -3.23 -0.66 7.67", "Zn -6.52 5.13 9.48", "O -3.26 -3.27 9.55", "Zn -1.56 -2.73 10.50", "O -1.60 -0.77 10.46", "O -5.56 0.22 12.84", "P -6.38 1.53 12.86", "O -7.74 1.33 12.11", "O -5.58 2.69 12.22", "C -6.73 2.03 14.57", "C -5.70 3.02 15.14", "C -6.05 3.42 16.58", "C -5.14 4.53 17.12", "C -5.44 4.91 18.56", "C -4.61 6.10 19.05", "C -4.82 6.41 20.53", "C -4.05 7.65 21.00", "C -4.16 7.90 22.50", "C -3.45 9.17 22.97", "C -3.54 9.40 24.48", "C -2.86 10.70 24.92", "H -4.28 0.42 13.59", "H -7.72 2.50 14.56", "H -6.80 1.11 15.18", "H -5.68 3.91 14.50", "H -4.69 2.59 15.11", "H -5.98 2.53 17.24", "H -7.10 3.76 16.63", "H -5.24 5.42 16.47", "H -4.08 4.21 17.03", "H -5.27 4.04 19.22", "H -6.52 5.15 18.67", "H -4.86 6.99 18.45", "H -3.54 5.90 18.87", "H -4.51 5.54 21.14", "H -5.90 6.56 20.73", "H -4.41 8.54 20.45", "H -2.98 7.54 20.73", "H -3.76 7.03 23.05", "H -5.23 7.96 22.78", "H -3.87 10.04 22.43", "H -2.38 9.13 22.67", "H -4.60 9.42 24.78", "H -3.09 8.54 25.00", "H -2.94 10.85 26.01", "H -3.31 11.57 24.42", "H -1.79 10.69 24.65", "O -3.42 0.63 14.15", "P -2.08 0.95 13.41", "O -2.30 1.97 12.28", "O -1.43 -0.36 12.88", "C -1.00 1.59 14.68", "C -1.57 2.77 15.48", "C -0.51 3.37 16.40", "C -1.00 4.55 17.24", "C 0.13 5.16 18.07", "C -0.28 6.36 18.93", "C 0.88 6.90 19.77", "C 0.52 8.13 20.62", "C 1.68 8.59 21.50", "C 1.38 9.84 22.33", "C 2.58 10.28 23.18", "C 2.31 11.54 24.01", "H -1.50 -0.52 11.79", "H -0.73 0.75 15.34", "H -0.07 1.88 14.15", "H -2.44 2.42 16.07", "H -1.95 3.55 14.78", "H 0.34 3.71 15.78", "H -0.12 2.58 17.07", "H -1.82 4.23 17.91", "H -1.42 5.33 16.57", "H 0.95 5.47 17.39", "H 0.56 4.38 18.73", "H -1.12 6.08 19.59", "H -0.67 7.17 18.27", "H 1.72 7.16 19.10", "H 1.25 6.10 20.43", "H -0.36 7.89 21.25", "H 0.20 8.95 19.95", "H 2.56 8.79 20.85", "H 1.98 7.77 22.17", "H 0.51 9.65 22.98", "H 1.09 10.67 21.65", "H 2.86 9.45 23.85", "H 3.45 10.45 22.52", "H 3.20 11.82 24.60", "H 1.47 11.38 24.71", "H 2.06 12.39 23.37", "H -7.98 -0.16 11.21", "H -5.07 -0.35 11.44"]}, "run_times": ["rev-vdW-DF2 relaxation of a molecule in VASP, with the learned potential PET-MAD-S choosing the steps, 4 runs (43 atoms): 391 to 605 s each on 32 vCPUs (AMD EPYC, Intel Xeon).", "single points of a molecule in VASP, in rev-vdW-DF2, optB88-vdW, BEEF-vdW (43 atoms): 412 s on 32 vCPUs (AMD EPYC).", "single points of a molecule in VASP, in r²SCAN+rVV10 (43 atoms): 683 s on 32 vCPUs (AMD EPYC).", "search over packings with the learned potential PET-MAD-S and D3, 21 runs (74 to 166 atoms): 765 to 2,370 s each on 32 vCPUs (AMD EPYC, Intel Xeon).", "rev-vdW-DF2 relaxation in VASP, with the learned potential PET-MAD-S choosing the steps, 14 runs (75 to 166 atoms): 430 to 3,157 s each on 32 vCPUs (AMD EPYC, Intel Xeon).", "rev-vdW-DF2 relaxation in VASP, with the learned potential PET-MAD-S choosing the steps, 6 runs (32 to 48 atoms): 388 to 1,102 s each on 16 vCPUs (AMD EPYC, Intel Xeon).", "single points in VASP, in rev-vdW-DF2, optB88-vdW, BEEF-vdW, 4 runs (75 to 166 atoms): 1,002 to 3,532 s each on 32 vCPUs (AMD EPYC).", "single points in VASP, in r²SCAN+rVV10, 6 runs (32 to 166 atoms): 813 to 3,554 s each on 32 vCPUs (AMD EPYC).", "single points in VASP, in rev-vdW-DF2, with spin, 3 runs (75 to 166 atoms): 487 to 1,656 s each on 32 vCPUs (AMD EPYC).", "single points in VASP, in rev-vdW-DF2, optB88-vdW, BEEF-vdW, 2 runs (32 to 48 atoms): 1,500 to 1,609 s each on 16 vCPUs (AMD EPYC).", "search over packings with the learned potential PET-MAD-S and D3, 10 runs (45 to 75 atoms): 221 to 849 s each on 16 vCPUs (AMD EPYC, Intel Xeon)."]}